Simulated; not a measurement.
{"material": "amorphous Al₅₆Si₃₂Y₇Sc₅ oxide", "family": "silicate, aluminate and oxynitride glasses", "design": {"Al": 56, "Mg": 0, "Sr": 0, "La": 0, "Y": 7, "Sc": 5, "Ta": 0, "Ti": 0, "nitrogen": 0}, "nominal_atomic_percent": {"Al": 21.05, "Si": 12.03, "Y": 2.63, "Sc": 1.88, "O": 62.41}, "method": "One small cell of this glass, which a learned potential quenched from the melt. r²SCAN in the DFT code relaxed the atoms without spin, in a cell whose volume the potential had set, and HSE06 was run on the result. A gap lies between a cell's highest filled and lowest empty levels at Γ, so tail and defect states count. The formation energy is from the elements' crystals and O₂ and N₂ molecules, with no correction. The quench is many orders of magnitude faster than any real melt's, and the glass has no hydrogen or pores, so a deposited film may be denser or lighter. This composition may crystallise or unmix when it is really melted.", "check_against_measurements": "None of these values has been checked against measurements.", "atoms_in_the_cell": {"Al": 17, "O": 50, "Sc": 1, "Si": 10, "Y": 2}, "shows_crystalline_order": false, "formation_energy_ev_per_atom": -3.119, "r2scan_gap_ev": 4.468, "hse06_gap_ev": 5.564, "relaxation": {"converged": true, "steps": 6, "energy_change_ev": -0.071, "largest_force_left_ev_per_angstrom": 0.028}, "structure_from_the_learned_potential": {"cubic_cell_side_angstrom": 10.081, "positions_angstrom": {"Al": [[9.327, 1.691, 1.084], [2.487, 6.042, 6.682], [6.699, 9.586, 0.564], [4.661, 1.343, 8.586], [10.033, 0.264, 7.214], [1.57, 6.787, 3.667], [10.05, 3.853, 9.147], [0.35, 9.756, 4.182], [9.798, 7.482, 5.879], [3.423, 5.686, 1.623], [7.676, 1.714, 8.505], [5.371, 5.421, 4.984], [3.594, 0.353, 1.227], [7.451, 4.515, 7.476], [7.453, 8.698, 7.846], [0.179, 3.488, 6.263], [7.165, 7.166, 5.638]], "O": [[8.432, 7.458, 7.056], [7.753, 0.782, 1.447], [0.65, 8.254, 3.272], [3.764, 7.449, 6.987], [4.042, 9.683, 5.29], [10.049, 5.375, 10.045], [3.987, 4.891, 5.986], [5.002, 6.114, 0.774], [8.953, 2.459, 9.589], [3.191, 6.614, 3.076], [3.777, 0.554, 2.918], [7.027, 2.843, 7.411], [5.744, 7.101, 4.487], [4.986, 9.357, 1.057], [3.563, 2.363, 4.95], [0.957, 9.708, 8.459], [6.345, 3.848, 1.12], [1.466, 6.482, 8.078], [9.846, 3.024, 2.074], [1.885, 4.069, 6.495], [4.326, 9.755, 7.982], [0.136, 1.879, 6.79], [9.305, 4.363, 7.546], [6.177, 8.55, 6.561], [2.599, 9.256, 0.366], [6.609, 8.411, 9.309], [8.594, 7.226, 4.568], [1.307, 6.667, 5.449], [8.338, 0.15, 7.865], [6.707, 5.22, 8.924], [6.775, 5.462, 6.114], [0.318, 7.892, 0.16], [3.649, 1.716, 0.062], [1.703, 0.658, 4.426], [0.069, 9.2, 5.862], [0.379, 0.408, 0.903], [3.926, 2.441, 7.458], [6.255, 1.032, 9.355], [3.058, 3.98, 1.524], [4.345, 4.079, 9.406], [7.227, 2.5, 3.26], [0.506, 5.584, 2.871], [9.757, 3.859, 4.658], [6.432, 0.025, 3.76], [5.584, 4.509, 3.552], [7.154, 8.302, 1.886], [9.054, 0.544, 3.63], [8.15, 4.902, 2.741], [1.653, 3.342, 9.383], [2.516, 6.485, 0.31]], "Sc": [[5.494, 8.566, 3.079]], "Si": [[1.052, 6.499, 9.642], [3.063, 3.317, 0.054], [7.587, 0.919, 3.144], [4.528, 8.862, 6.614], [5.671, 4.805, 10.064], [3.361, 3.324, 6.259], [6.783, 3.931, 2.685], [1.02, 9.399, 10.017], [9.674, 4.224, 3.114], [3.269, 0.832, 4.424]], "Y": [[8.92, 7.192, 2.348], [4.254, 7.879, 9.506]]}}, "structure_relaxed_by_dft": {"cubic_cell_side_angstrom": 10.081, "positions_angstrom": {"Al": [[9.332, 1.694, 1.078], [2.472, 6.05, 6.669], [6.691, 9.627, 0.546], [4.674, 1.363, 8.585], [10.059, 0.257, 7.221], [1.563, 6.786, 3.651], [10.061, 3.841, 9.138], [0.34, 9.758, 4.179], [9.785, 7.484, 5.868], [3.413, 5.67, 1.629], [7.694, 1.712, 8.494], [5.381, 5.421, 4.966], [3.588, 0.362, 1.245], [7.449, 4.504, 7.474], [7.45, 8.699, 7.856], [0.175, 3.47, 6.257], [7.151, 7.171, 5.644]], "O": [[8.415, 7.461, 7.042], [7.749, 0.798, 1.452], [0.632, 8.251, 3.257], [3.756, 7.462, 7.012], [4.001, 9.718, 5.342], [10.048, 5.364, 10.034], [3.99, 4.9, 5.974], [4.998, 6.097, 0.774], [8.965, 2.454, 9.581], [3.183, 6.611, 3.071], [3.778, 0.563, 2.935], [7.011, 2.839, 7.423], [5.743, 7.106, 4.476], [4.986, 9.375, 1.061], [3.541, 2.384, 4.939], [1.003, 9.705, 8.456], [6.371, 3.842, 1.111], [1.46, 6.464, 8.069], [9.87, 3.015, 2.066], [1.881, 4.077, 6.502], [4.328, 9.757, 8.017], [0.146, 1.875, 6.81], [9.306, 4.352, 7.539], [6.162, 8.554, 6.573], [2.592, 9.246, 0.406], [6.604, 8.415, 9.323], [8.575, 7.23, 4.56], [1.299, 6.672, 5.431], [8.369, 0.131, 7.909], [6.716, 5.226, 8.926], [6.776, 5.456, 6.104], [0.329, 7.88, 0.142], [3.649, 1.71, 0.063], [1.691, 0.668, 4.428], [0.06, 9.198, 5.859], [0.357, 0.384, 0.894], [3.929, 2.442, 7.441], [6.268, 1.034, 9.352], [3.056, 3.967, 1.522], [4.372, 4.055, 9.405], [7.232, 2.505, 3.287], [0.503, 5.578, 2.862], [9.758, 3.842, 4.655], [6.429, 0.036, 3.774], [5.572, 4.513, 3.528], [7.155, 8.325, 1.88], [9.048, 0.554, 3.637], [8.153, 4.89, 2.755], [1.669, 3.347, 9.365], [2.516, 6.463, 0.294]], "Sc": [[5.543, 8.573, 3.065]], "Si": [[1.051, 6.48, 9.633], [3.072, 3.315, 0.051], [7.586, 0.929, 3.143], [4.51, 8.88, 6.638], [5.685, 4.801, 10.062], [3.351, 3.336, 6.25], [6.783, 3.929, 2.681], [1.025, 9.386, 10.01], [9.683, 4.216, 3.114], [3.252, 0.85, 4.438]], "Y": [[8.911, 7.172, 2.343], [4.26, 7.894, 9.528]]}}, "run_times": ["a learned potential's quench at 7 K/ps in LAMMPS, 4 melts to a run, 4 runs (399 atoms): 4,223 to 4,359 s each on 4 vCPUs (AMD EPYC).", "a learned potential's quench of 6 small cells in LAMMPS (80 atoms): 204 s on 4 vCPUs (AMD EPYC).", "r²SCAN relaxation, 6 runs (77 to 80 atoms): 23 to 64 s each on 16 vCPUs (Intel Xeon).", "r²SCAN single point, 6 runs (77 to 80 atoms): 7 to 17 s each on 16 vCPUs (Intel Xeon).", "HSE06 single point, 6 runs (77 to 80 atoms): 10 to 27 s each on 16 vCPUs (AMD EPYC, Intel Xeon)."]}